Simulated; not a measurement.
{"material": "I4/mmm Bi₂O₂Se(103) on F-43m GaAs(110)", "family": "junctions of semiconductors and insulators", "design": {"substrate": "GaAs", "film": "Bi2O2Se", "fit": 1}, "method": "One abrupt interface between two stoichiometric slabs in vacuum, at 0 K, with the film strained to the substrate. Indices are on the axes of each space group's standard setting. Each crystal was relaxed beforehand in r²SCAN+rVV10 in VASP. The learned potential PET-MAD ranked its faces and endings, and with D3 chose the arrangement, and but for magnetic metals and some other magnets set the film's thinning and inner displacements and each slab's far face, which DFT holds as they are. r²SCAN+rVV10 in our DFT code (PAW, 480 eV, dipole correction) relaxed up to 6 Å on each side of the interface, and the same atoms of each slab alone, for up to three pairs of endings. The values are those of the pair with the highest work of separation less the cost of its two cuts, which is the potential's less what the bare slabs gain in DFT. Band edges are those of the unstrained bulk crystals in HSE06, plus any spin–orbit shift, lined up by the atoms' potentials in each slab's middle, and followed to the interface along any field there. The spin–orbit shifts of Bi₂O₂Se are HSE06's own, on that build. They're how far the whole zone's edges move, against the mean potential, when the coupling is turned on. The spin–orbit shifts of GaAs are from r²SCAN in VASP.", "check_against_measurements": {"summary": "The valence offsets were compared with published measurements on 103 pairs, whatever face was measured, and the conduction offsets on 40, many of them derived from measured gaps. They were 0.91 and 0.93 eV off (root mean square). Half of the valence offsets were within 0.38 eV, but 19 missed by over 1 eV, and the worst by 3.9 eV. Sorted afterwards, those with a face that is said to be made neutral by a partly filled plane, or with a warning of a field, did no better than predicting no change, and those with a gap of over 6 eV were about 1.2 eV off. The work and the dipole are unchecked. About a fifth of the library was added after this comparison: most of its magnets, ordered alloys and semimetals, every crystal of over 24 atoms, and those with Pr, Nd or a noble gas.", "properties": {"valence offset": {"bar": "missed, with a mean error in a change of 0.92 eV, against a bar of 0.35 and 1.76 for predicting no change", "least_change_taken_as_resolved": "0.95 eV"}, "conduction offset": {"bar": "missed, with a mean error in a change of 0.70 eV, against a bar of 0.35 and 1.42 for predicting no change", "least_change_taken_as_resolved": "0.95 eV"}}}, "known_limit": "Our DFT code often warns that a k-mesh, which is shifted off Γ, lacks the crystal's symmetry. For 107 bulk crystals with that warning, the HSE06 gaps were within 0.1 eV of VASP's. Its effect on the slabs is untested.", "warnings": ["Nothing tests how far the two crystals would react in time, or whether this interface could be grown. Other faces, endings or oxygen contents can give very different values."], "caution": "Some of these results are doubtful; see the notes after them.", "substrate": {"formula": "GaAs", "space_group": "F-43m", "lattice_lengths_A": [5.65, 5.65, 5.65], "face": "(110)", "cells_in_the_ending": 1, "outer_planes_before_relaxing": "GaAs, GaAs at 2.0 Å", "on_the_relaxed_bare_face": "each element's outermost atom lies at a depth of 0.0 Å for As and 0.7 Å for Ga", "hse06_gap_eV": 1.31, "r2scan_rvv10_gap_without_spin_orbit_coupling_eV": 1.02, "spin_orbit_coupling_included": true, "bare_ionisation_energy_eV": 5.17, "bare_electron_affinity_eV": 3.87}, "film": {"formula": "Bi2O2Se", "space_group": "I4/mmm", "lattice_lengths_A": [3.884, 3.884, 12.224], "face": "(103)", "cells_in_the_ending": 1, "outer_planes_before_relaxing": "O, BiSe at 0.6 Å, Bi at 0.9 Å, O at 1.4 Å", "on_the_relaxed_bare_face": "each element's outermost atom lies at a depth of 0.0 Å for O, 0.5 Å for Bi and 0.8 Å for Se", "note": "The lattice lengths are the unstrained crystal's, and the bare levels the strained film's.", "hse06_gap_eV": 0.86, "r2scan_rvv10_gap_without_spin_orbit_coupling_eV": 0.85, "spin_orbit_coupling_included": true, "bare_ionisation_energy_eV": 5.46, "bare_electron_affinity_eV": 4.6}, "fit": "2 cells of Bi₂O₂Se(103) on 3 of GaAs(110), with [010] along [1-10], in 67.7 Å² and 152 atoms; the film is strained by +2.8% and +0.4% in the plane and −1.2% along its normal", "values": {"valence_offset_eV": -0.89, "conduction_offset_eV": -1.34, "work_of_separation_J_per_m2": 0.65, "shortest_distance_across_A": 1.89, "interface_dipole_eV": -0.6, "alignment": "a broken gap (type III), with the lower conduction edge in Bi₂O₂Se and the higher valence edge in GaAs"}, "standard_errors": {}, "definitions": {"valence_offset_eV": "The film's valence edge less the substrate's.", "conduction_offset_eV": "The film's conduction edge less the substrate's.", "work_of_separation_J_per_m2": "The energy to part the interface into two relaxed slabs, with the film still strained.", "shortest_distance_across_A": "The shortest distance between an atom of the substrate and one of the film.", "interface_dipole_eV": "How far joining raises the film's levels against the substrate's, from where a common vacuum level puts them."}, "search": ["the learned potential PET-MAD, with D3's dispersion, relaxed 32 placings, and has a work of separation of 0.60 J/m² for this one", "GaAs ends, before relaxing and in one cell of its face, in GaAs, GaAs at 2.0 Å", "Bi₂O₂Se ends, before relaxing and in one cell of its face, in O, BiSe at 0.6 Å, Bi at 0.9 Å, O at 1.4 Å"], "other_endings": [], "bonding": "shortest distance across 1.89 Å (O–Ga, the film's atom first); contacts within 1.17 times their covalent radii and 0.7 Å of both atoms' shortest: O–Ga 1.5 per nm² at 1.89 Å, Se–Ga 1.5 per nm² at 2.55 Å, Bi–As 3.0 per nm² at 2.87–2.90 Å", "structure": {"cell_A": [[3.995, 0.0, 0.0], [0.0, 16.949, 0.0], [0.0, 0.0, 60.48]], "symbols": "Ga As Ga As Ga As Ga As Ga As Ga As Ga As Ga As Ga As Ga As Ga As Ga As Ga As Ga As Ga As Ga As Ga As Ga As Ga As Ga As Ga As Ga As Ga As Ga As Ga As Ga As Ga As Ga As Ga As Ga As Ga As Ga As Ga As Ga As Ga As Ga As O Bi Se Bi O O Bi Se Bi O O Bi Se Bi O O Bi Se Bi O O Bi Se Bi O O Bi Se Bi O O Bi Se Bi O O Bi Se Bi O O Bi Se Bi O O Bi Se Bi O O Bi Se Bi O O Bi Se Bi O O Bi Se Bi O O Bi Se Bi O O Bi Se Bi O O Bi Se Bi O", "substrate_atoms": 72, "positions_from_the_learned_potential_A": [[1.99, 2.42, 8.35], [3.99, 1.23, 7.68], [3.99, 0.01, 9.84], [1.99, 4.25, 9.94], [2.0, 2.81, 11.93], [3.99, 1.39, 11.9], [0.0, 0.0, 13.92], [2.0, 4.24, 13.92], [2.0, 2.82, 15.91], [0.0, 1.41, 15.91], [0.0, 0.0, 17.91], [2.0, 4.24, 17.91], [2.0, 2.82, 19.91], [0.0, 1.41, 19.91], [0.0, 0.0, 21.91], [2.0, 4.24, 21.91], [2.0, 2.82, 23.9], [0.0, 1.41, 23.9], [3.98, 0.01, 25.92], [2.0, 4.23, 25.89], [1.91, 2.82, 27.92], [3.89, 1.41, 27.94], [3.6, 16.82, 29.84], [1.94, 4.08, 30.04], [1.99, 8.07, 8.35], [3.99, 6.88, 7.68], [3.99, 5.66, 9.84], [1.99, 9.9, 9.94], [2.0, 8.46, 11.93], [3.99, 7.04, 11.9], [0.0, 5.65, 13.92], [2.0, 9.89, 13.92], [2.0, 8.47, 15.91], [0.0, 7.06, 15.91], [0.0, 5.65, 17.91], [2.0, 9.89, 17.91], [2.0, 8.47, 19.91], [0.0, 7.06, 19.91], [0.0, 5.65, 21.91], [2.0, 9.89, 21.91], [2.0, 8.47, 23.9], [0.0, 7.06, 23.9], [0.02, 5.64, 25.87], [2.0, 9.88, 25.91], [2.14, 8.52, 27.95], [0.11, 7.11, 27.85], [3.95, 5.23, 29.31], [2.38, 9.89, 29.96], [1.99, 13.72, 8.35], [3.99, 12.53, 7.68], [3.99, 11.31, 9.84], [1.99, 15.55, 9.94], [2.0, 14.11, 11.93], [3.99, 12.69, 11.9], [0.0, 11.3, 13.92], [2.0, 15.54, 13.92], [2.0, 14.12, 15.91], [0.0, 12.71, 15.91], [0.0, 11.3, 17.91], [2.0, 15.54, 17.91], [2.0, 14.12, 19.91], [0.0, 12.71, 19.91], [0.0, 11.3, 21.91], [2.0, 15.54, 21.91], [2.0, 14.12, 23.9], [0.0, 12.71, 23.9], [3.99, 11.3, 25.92], [2.0, 15.54, 25.88], [1.98, 14.11, 27.85], [0.02, 12.71, 27.91], [0.39, 11.29, 29.9], [1.65, 15.43, 29.82], [0.77, 13.85, 52.8], [0.77, 16.0, 52.27], [2.91, 1.65, 51.98], [2.46, 12.93, 51.94], [2.8, 15.17, 51.49], [0.85, 16.37, 50.08], [0.83, 1.69, 49.7], [1.05, 12.9, 49.46], [2.8, 15.55, 49.16], [2.88, 0.79, 48.7], [0.9, 2.14, 47.32], [2.9, 12.86, 46.81], [0.89, 15.56, 46.64], [2.9, 1.24, 46.47], [2.9, 3.51, 45.96], [2.89, 13.31, 44.54], [2.9, 15.55, 44.03], [0.89, 1.3, 43.86], [0.9, 12.41, 43.69], [0.9, 14.67, 43.18], [2.89, 16.0, 41.76], [2.9, 1.29, 41.25], [2.89, 12.46, 41.09], [0.9, 15.1, 40.91], [0.9, 0.41, 40.41], [2.89, 1.74, 38.99], [0.9, 12.46, 38.48], [2.89, 15.15, 38.31], [0.9, 0.84, 38.14], [0.9, 3.1, 37.63], [0.88, 12.79, 36.18], [0.8, 15.05, 35.57], [3.21, 0.76, 35.35], [0.79, 3.6, 35.3], [2.89, 14.12, 34.78], [0.95, 15.63, 33.36], [0.78, 0.91, 32.99], [3.03, 3.59, 33.07], [2.63, 14.48, 32.38], [3.26, 0.35, 31.63], [2.77, 5.38, 52.8], [2.76, 7.52, 52.27], [0.91, 10.13, 51.98], [0.47, 4.46, 51.94], [0.8, 6.7, 51.49], [2.85, 7.9, 50.08], [2.83, 10.16, 49.7], [3.05, 4.42, 49.46], [0.81, 7.08, 49.16], [0.88, 9.26, 48.7], [2.89, 10.62, 47.32], [0.9, 4.39, 46.81], [2.89, 7.09, 46.64], [0.9, 9.72, 46.47], [0.9, 11.98, 45.96], [0.9, 4.83, 44.54], [0.9, 7.08, 44.03], [2.89, 9.78, 43.86], [2.9, 3.93, 43.69], [2.9, 6.2, 43.18], [0.9, 7.52, 41.76], [0.9, 9.77, 41.25], [0.89, 3.99, 41.09], [2.9, 6.62, 40.91], [2.9, 8.89, 40.41], [0.9, 10.21, 38.99], [2.9, 3.98, 38.48], [0.89, 6.68, 38.31], [2.9, 9.31, 38.14], [2.9, 11.58, 37.63], [2.91, 4.53, 36.28], [2.81, 6.7, 35.81], [0.88, 9.43, 35.53], [2.9, 11.88, 35.41], [0.84, 5.87, 34.92], [2.77, 7.01, 33.43], [2.66, 9.15, 32.73], [0.75, 12.27, 32.22], [0.75, 6.13, 32.72], [0.7, 8.27, 32.19]], "relaxed_positions_A": [[1.99, 2.42, 8.35], [3.99, 1.23, 7.68], [3.99, 0.01, 9.84], [1.99, 4.25, 9.94], [2.0, 2.81, 11.93], [3.99, 1.39, 11.9], [0.0, 0.0, 13.92], [2.0, 4.24, 13.92], [2.0, 2.82, 15.91], [0.0, 1.41, 15.91], [0.0, 0.0, 17.91], [2.0, 4.24, 17.91], [2.0, 2.82, 19.91], [0.0, 1.41, 19.91], [0.0, 0.0, 21.91], [2.0, 4.24, 21.91], [2.0, 2.82, 23.9], [0.0, 1.41, 23.9], [3.98, 0.0, 25.92], [2.0, 4.23, 25.89], [1.89, 2.81, 27.88], [3.88, 1.4, 27.94], [3.57, 16.83, 29.86], [1.92, 4.02, 30.03], [1.99, 8.07, 8.35], [3.99, 6.88, 7.68], [3.99, 5.66, 9.84], [1.99, 9.9, 9.94], [2.0, 8.46, 11.93], [3.99, 7.04, 11.9], [0.0, 5.65, 13.92], [2.0, 9.89, 13.92], [2.0, 8.47, 15.91], [0.0, 7.06, 15.91], [0.0, 5.65, 17.91], [2.0, 9.89, 17.91], [2.0, 8.47, 19.91], [0.0, 7.06, 19.91], [0.0, 5.65, 21.91], [2.0, 9.89, 21.91], [2.0, 8.47, 23.9], [0.0, 7.06, 23.9], [0.02, 5.65, 25.87], [2.0, 9.87, 25.92], [2.14, 8.5, 27.96], [0.11, 7.09, 27.88], [3.93, 5.18, 29.33], [2.41, 9.89, 29.97], [1.99, 13.72, 8.35], [3.99, 12.53, 7.68], [3.99, 11.31, 9.84], [1.99, 15.55, 9.94], [2.0, 14.11, 11.93], [3.99, 12.69, 11.9], [0.0, 11.3, 13.92], [2.0, 15.54, 13.92], [2.0, 14.12, 15.91], [0.0, 12.71, 15.91], [0.0, 11.3, 17.91], [2.0, 15.54, 17.91], [2.0, 14.12, 19.91], [0.0, 12.71, 19.91], [0.0, 11.3, 21.91], [2.0, 15.54, 21.91], [2.0, 14.12, 23.9], [0.0, 12.71, 23.9], [3.99, 11.29, 25.92], [2.0, 15.54, 25.88], [1.98, 14.1, 27.85], [0.02, 12.7, 27.92], [0.42, 11.3, 29.92], [1.62, 15.43, 29.83], [0.77, 13.89, 52.81], [0.76, 16.03, 52.28], [2.9, 1.69, 52.0], [2.46, 12.96, 51.95], [2.79, 15.2, 51.5], [0.84, 16.41, 50.1], [0.82, 1.72, 49.72], [1.04, 12.93, 49.47], [2.8, 15.59, 49.17], [2.87, 0.82, 48.71], [0.89, 2.18, 47.33], [2.89, 12.89, 46.82], [0.89, 15.59, 46.65], [2.89, 1.28, 46.48], [2.89, 3.54, 45.98], [2.89, 13.34, 44.55], [2.89, 15.58, 44.05], [0.89, 1.34, 43.88], [0.89, 12.44, 43.7], [0.89, 14.71, 43.2], [2.89, 16.03, 41.78], [2.89, 1.33, 41.27], [2.88, 12.5, 41.1], [0.89, 15.13, 40.93], [0.89, 0.45, 40.42], [2.89, 1.77, 39.0], [0.89, 12.49, 38.49], [2.88, 15.19, 38.32], [0.89, 0.87, 38.15], [0.89, 3.14, 37.64], [0.87, 12.81, 36.19], [0.8, 15.06, 35.57], [3.23, 0.78, 35.33], [0.78, 3.63, 35.3], [2.88, 14.14, 34.8], [0.96, 15.64, 33.34], [0.84, 0.88, 32.96], [2.96, 3.68, 33.1], [2.64, 14.48, 32.38], [3.26, 0.38, 31.65], [2.77, 5.41, 52.81], [2.76, 7.56, 52.28], [0.9, 10.16, 52.0], [0.46, 4.49, 51.95], [0.79, 6.73, 51.5], [2.84, 7.93, 50.1], [2.82, 10.2, 49.72], [3.04, 4.46, 49.47], [0.8, 7.11, 49.17], [0.87, 9.29, 48.71], [2.89, 10.65, 47.33], [0.89, 4.42, 46.82], [2.88, 7.12, 46.65], [0.89, 9.75, 46.48], [0.89, 12.02, 45.98], [0.89, 4.87, 44.55], [0.89, 7.11, 44.05], [2.88, 9.81, 43.88], [2.89, 3.97, 43.7], [2.89, 6.23, 43.2], [0.89, 7.56, 41.78], [0.89, 9.8, 41.27], [0.89, 4.03, 41.1], [2.89, 6.66, 40.93], [2.89, 8.92, 40.42], [0.89, 10.25, 39.0], [2.89, 4.02, 38.49], [0.89, 6.72, 38.32], [2.89, 9.35, 38.15], [2.89, 11.61, 37.64], [2.9, 4.57, 36.3], [2.79, 6.72, 35.78], [0.87, 9.46, 35.58], [2.9, 11.9, 35.43], [0.83, 5.91, 34.89], [2.76, 7.05, 33.4], [2.67, 9.2, 32.74], [0.77, 12.27, 32.24], [0.75, 6.17, 32.69], [0.7, 8.33, 32.21]], "largest_force_eV_per_A": 0.037}, "notes_on_the_results": {"warnings": ["The gap is broken only by edges that were corrected afterwards, with no charge allowed to follow.", "The comparison with measurements had no search of the whole zone, and took every spin–orbit shift from r²SCAN, so it doesn't test how the edges of Bi₂O₂Se are found here."]}, "run_times": ["structure search with the learned potential PET-MAD and D3 (152 atoms): 381 s on 16 vCPUs (AMD EPYC).", "r²SCAN+rVV10 potentials and edges of a bulk crystal in our DFT code, 2 runs (2 to 5 atoms): 5 to 9 s each on 16 vCPUs (AMD EPYC, Intel Xeon).", "HSE06 band edges of a bulk crystal in our DFT code, 2 runs (2 to 5 atoms): 6 to 11 s each on 16 vCPUs (AMD EPYC, Intel Xeon).", "r²SCAN+rVV10 relaxation of a slab in our DFT code, 3 runs (72 to 152 atoms): 47 to 912 s each on 16 vCPUs (AMD EPYC, Intel Xeon).", "r²SCAN+rVV10 single point of a slab in our DFT code, 3 runs (72 to 152 atoms): 59 to 301 s each on 16 vCPUs (AMD EPYC, Intel Xeon).", "HSE06 band edges of GaAs, at listed points and over the zone, in our DFT code (2 atoms): 12 s on 16 vCPUs (AMD EPYC).", "HSE06 band edges of Bi₂O₂Se, at listed points and over the zone, in our DFT code (5 atoms): 14 s on 16 vCPUs (AMD EPYC).", "HSE06 band edges of Bi₂O₂Se over the zone, without and with spin–orbit coupling, each started from r²SCAN, in our DFT code (5 atoms): 34 s on 16 vCPUs (Intel Xeon)."]}